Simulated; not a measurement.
{"series": "Defects on a site of Zn in zinc-blende ZnS, at the charge -1", "what_changes": "the guest", "about": "These values are gathered from the members' own records, and the series may have further members that aren't given here. A pair of members is compared in the methods that have both. The methods disagree on it if two put it in opposite orders, each by more than any stated margin, and it's otherwise too close to tell if one is within that margin. Signs are counted likewise. A percentage is null where the mean size is within the margin. Agreement between methods doesn't show that they're right.", "quantities": [{"quantity": "the relaxation volume with the Fermi level tied to the valence band's edge, in Å³", "methods_and_checks": ["Plane-wave PAW DFT, from supercells' stresses, with each method on its own lattice. Against measurements, and as a share of their mean size, HSE06 missed the volumes of 12 dopants in Si, Ge, GaAs and diamond by 20% on average, the pressure shifts of 16 levels in Si, Ge, GaAs and InP by 19%, and the traceless dipoles of 6 defects in Si and diamond by 26%, with every clear sign right. Most of those levels' shifts are largely the band's own. No other host was checked, and so no oxide or nitride."], "members": [{"member": "Ag on a site of Zn", "HSE06": 7.1, "DD-r²SCAN": 6.9, "r²SCAN": 6.6}, {"member": "Au on a site of Zn", "HSE06": 5.5, "DD-r²SCAN": 5.4, "r²SCAN": 5.3}, {"member": "Co on a site of Zn", "HSE06": -3.5, "DD-r²SCAN": -3.3, "r²SCAN": -4.7}, {"member": "Cr on a site of Zn", "HSE06": 3.6, "DD-r²SCAN": 4.0, "r²SCAN": 3.0}, {"member": "Cu on a site of Zn", "HSE06": -4.0, "DD-r²SCAN": -4.3, "r²SCAN": -5.1}, {"member": "Na on a site of Zn", "HSE06": 11.6, "DD-r²SCAN": 11.2, "r²SCAN": 11.2}, {"member": "Ni on a site of Zn", "HSE06": -4.4, "DD-r²SCAN": -4.5, "r²SCAN": -5.9}, {"member": "S on a site of Zn", "HSE06": 11.5, "DD-r²SCAN": 11.3, "r²SCAN": 10.8}], "agreement": {"margin": 0.7, "all methods": {"on_each_member's_sign": {"agree": 8, "disagree": 0}, "on_each_pair's_order": {"agree": 25, "disagree": 0, "too_close_to_tell": 3}}, "DD-r²SCAN against HSE06": {"on_each_member's_sign": {"agree": 8, "disagree": 0}, "on_each_pair's_order": {"agree": 25, "disagree": 0, "too_close_to_tell": 3}, "mean_difference": -0.0875, "mean_absolute_difference_as_percent_of_the_mean_size": 3.7, "mean_absolute_difference_in_changes_between_members_as_percent_of_their_mean_size": 3.8}, "r²SCAN against HSE06": {"on_each_member's_sign": {"agree": 8, "disagree": 0}, "on_each_pair's_order": {"agree": 25, "disagree": 0, "too_close_to_tell": 3}, "mean_difference": -0.775, "mean_absolute_difference_as_percent_of_the_mean_size": 12.1, "mean_absolute_difference_in_changes_between_members_as_percent_of_their_mean_size": 6.7}}}]}